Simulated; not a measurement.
{"series": "The cleavage of fcc Cu, with N between sites, 1 in 4 cells", "what_changes": "the plane", "about": "These values are gathered from the members' own records, and the series may have further members that aren't given here. A pair of members is compared in the methods that have both. The methods disagree on it if two put it in opposite orders, each by more than any stated margin, and it's otherwise too close to tell if one is within that margin. Signs are counted likewise. A percentage is null where the mean size is within the margin. Agreement between methods doesn't show that they're right.", "quantities": [{"quantity": "the change in the relaxed work of separation, in eV for each guest", "methods_and_checks": ["The work of separation is the energy to part the crystal at a cut, per unit area, and so is the sum of the two new faces' energies. The rigid one moves the two sides apart with no atom relaxed, and the traction is its slope with the opening. The relaxed work's change for each guest is the guest's energy on the new face less that in the crystal, which is the segregation energy in Rice and Wang's theory of embrittlement. A negative one weakens the crystal. The number of guests is fixed, as in a fast fracture, and every cell is neutral. r²SCAN relaxed a member in VASP 6.6.1 (a patched build), and any other functional is a single point on its structures, strained to its own lattice but for HSE06 and r²SCAN+rVV10. Values of this sort haven't been checked against measurements."], "members": [{"member": "(1 1 1)", "r2SCAN": -0.7, "PBEsol": -0.71, "RPBE": -0.68, "r2SCAN+rVV10": -0.69}, {"member": "(1 0 0)", "r2SCAN": -1.67, "PBEsol": -1.68, "RPBE": -1.43, "r2SCAN+rVV10": -1.69}], "agreement": {"margin": 0.03, "all methods": {"on_each_member's_sign": {"agree": 2, "disagree": 0}, "on_each_pair's_order": {"agree": 1, "disagree": 0}}, "PBEsol against r2SCAN": {"on_each_member's_sign": {"agree": 2, "disagree": 0}, "on_each_pair's_order": {"agree": 1, "disagree": 0}, "mean_difference": -0.01, "mean_absolute_difference_as_percent_of_the_mean_size": 0.8, "mean_absolute_difference_in_changes_between_members_as_percent_of_their_mean_size": 0.0}, "RPBE against r2SCAN": {"on_each_member's_sign": {"agree": 2, "disagree": 0}, "on_each_pair's_order": {"agree": 1, "disagree": 0}, "mean_difference": 0.13, "mean_absolute_difference_as_percent_of_the_mean_size": 11.0, "mean_absolute_difference_in_changes_between_members_as_percent_of_their_mean_size": 22.7}, "r2SCAN+rVV10 against r2SCAN": {"on_each_member's_sign": {"agree": 2, "disagree": 0}, "on_each_pair's_order": {"agree": 1, "disagree": 0}, "mean_difference": -0.005, "mean_absolute_difference_as_percent_of_the_mean_size": 1.3, "mean_absolute_difference_in_changes_between_members_as_percent_of_their_mean_size": 3.1}}}, {"quantity": "the change in the peak of the rigid traction, in per cent", "methods_and_checks": ["The work of separation is the energy to part the crystal at a cut, per unit area, and so is the sum of the two new faces' energies. The rigid one moves the two sides apart with no atom relaxed, and the traction is its slope with the opening. The relaxed work's change for each guest is the guest's energy on the new face less that in the crystal, which is the segregation energy in Rice and Wang's theory of embrittlement. A negative one weakens the crystal. The number of guests is fixed, as in a fast fracture, and every cell is neutral. r²SCAN relaxed a member in VASP 6.6.1 (a patched build), and any other functional is a single point on its structures, strained to its own lattice but for HSE06 and r²SCAN+rVV10. Values of this sort haven't been checked against measurements."], "members": [{"member": "(1 1 1)", "r2SCAN": -2.2, "PBEsol": -0.2, "RPBE": -0.7, "r2SCAN+rVV10": -1.7}, {"member": "(1 0 0)", "r2SCAN": -20.4, "PBEsol": -18.4, "RPBE": -20.6, "r2SCAN+rVV10": -18.5}], "agreement": {"margin": 1.0, "all methods": {"on_each_member's_sign": {"agree": 1, "disagree": 0, "too_close_to_tell": 1}, "on_each_pair's_order": {"agree": 1, "disagree": 0}}, "PBEsol against r2SCAN": {"on_each_member's_sign": {"agree": 1, "disagree": 0, "too_close_to_tell": 1}, "on_each_pair's_order": {"agree": 1, "disagree": 0}, "mean_difference": 2.0, "mean_absolute_difference_as_percent_of_the_mean_size": 17.7, "mean_absolute_difference_in_changes_between_members_as_percent_of_their_mean_size": 0.0}, "RPBE against r2SCAN": {"on_each_member's_sign": {"agree": 1, "disagree": 0, "too_close_to_tell": 1}, "on_each_pair's_order": {"agree": 1, "disagree": 0}, "mean_difference": 0.65, "mean_absolute_difference_as_percent_of_the_mean_size": 7.5, "mean_absolute_difference_in_changes_between_members_as_percent_of_their_mean_size": 9.3}, "r2SCAN+rVV10 against r2SCAN": {"on_each_member's_sign": {"agree": 2, "disagree": 0}, "on_each_pair's_order": {"agree": 1, "disagree": 0}, "mean_difference": 1.2, "mean_absolute_difference_as_percent_of_the_mean_size": 10.6, "mean_absolute_difference_in_changes_between_members_as_percent_of_their_mean_size": 7.7}}}]}